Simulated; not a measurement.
{"formula": "Bi4Ru2O11", "space_group": "P-1", "property": "phonon spectrum", "method": {"name": "harmonic phonons by finite displacements in r²SCAN", "program": "The DFT code for the forces and phonopy 4.13 for the interpolation, with our own scripts for the force constants and sums", "known_error": "In our tests of r²SCAN on magnetic insulators, mostly with a U, the highest optical frequency at Γ, without any longitudinal shift, was typically 1% from the measured one and at worst 35% (17 crystals), and the entropy, which lacks the spins' part, up to 22% too low (4)."}, "notes": ["The force constants are from frozen waves at 8 distinct wavevectors, on a superlattice that is at least 12 Å across.", "The LO–TO splitting is from Born charges and ε∞ found by perturbation theory with PBEsol+U, on the crystal as relaxed in PBEsol+U, with a U of 3.5 eV on Ru, so the longitudinal modes and the highest frequency are less sure than the rest.", "The sums over the modes are given whether or not the crystal survives to each temperature, and leave out anharmonicity, thermal expansion and the spins' part.", "An instability between the calculated wavevectors could be missed, as could a weak one to a uniform strain.", "The Debye temperature is that of a Debye spectrum with the same mean frequency, and can lie far from the usual one, which rests on the sound waves.", "The dispersion's lines are in the reciprocal axes of the conventional cell, and run from Γ up to the wave that doubles the primitive cell. A point with * is interpolated, which is least sure for the lowest branches, and can make a real mode imaginary. At ζ = 0 the longitudinal modes have their shift for that direction. Only the lowest and the highest modes are listed, and … stands for the rest.", "Wavevectors q are in the reciprocal axes of the conventional cell.", "The vibrations are calculated without spin–orbit coupling, which can shift them with such heavy atoms.", "The remaining notes are on the crystal's structure and ground state.", "The magnetic orders were compared without spin–orbit coupling, which is strong on Ru, and can change which is lowest.", "r²SCAN can choose the wrong magnetic order, or give one to a crystal that really has none."], "caution": "The crystal's structure or ground state is in some doubt; see the notes after the results.", "structure": {"cell": {"a": 6.494, "b": 7.497, "c": 9.854, "alpha": 79.18, "beta": 88.64, "gamma": 89.96}, "sites": [["Bi", "2i", 0.0232, 0.0493, 0.3218], ["Bi", "2i", 0.1026, 0.5476, 0.3318], ["Bi", "2i", 0.2558, 0.3739, 0.0183], ["Bi", "2i", 0.253, 0.8753, 0.0216], ["Ru", "2i", 0.431, 0.2041, 0.6857], ["Ru", "2i", 0.4347, 0.7032, 0.6885], ["O", "2i", 0.0371, 0.0882, 0.1052], ["O", "2i", 0.0831, 0.6142, 0.1139], ["O", "2i", 0.1404, 0.2465, 0.6502], ["O", "2i", 0.1391, 0.668, 0.6744], ["O", "2i", 0.2725, 0.2744, 0.268], ["O", "2i", 0.2764, 0.8449, 0.2659], ["O", "2i", 0.3481, 0.946, 0.7167], ["O", "2i", 0.3865, 0.1825, 0.8858], ["O", "2i", 0.4093, 0.6328, 0.896], ["O", "2i", 0.5044, 0.5428, 0.3267], ["O", "2i", 0.492, 0.7866, 0.5011]], "relaxed_in": "r²SCAN", "starting_structure": "a guess, made by putting other elements into another crystal's structure, and relaxing or resizing it with learned potentials"}, "values": {"has_imaginary_modes": false, "highest_frequency_cm-1": 775, "optical_frequencies_at_gamma_cm-1": [42, 46, 54, 56, 59, 62, 63, 72, 72, 77, 82, 86, 94, 102, 102, 104, 110, 112, 118, 124, 133, 136, 137, 141, 144, 146, 152, 153, 163, 167, 172, 184, 189, 191, 213, 229, 231, 232, 237, 237, 243, 250, 255, 264, 270, 271, 273, 274, 278, 287, 293, 302, 305, 312, 315, 315, 324, 327, 334, 336, 344, 345, 349, 351, 360, 368, 379, 381, 387, 397, 398, 401, 410, 415, 424, 439, 450, 454, 466, 466, 483, 484, 485, 495, 508, 533, 536, 541, 546, 555, 570, 572, 610, 624, 647, 669, 742, 755, 774], "frequencies_at_zone_boundary_cm-1": {"q = (0, 0, 1/2)": [20, 22, 42, 47, 54, 56, 56, 62, 64, 69, 72, 72, 79, 81, 84, 85, 98, 98, 100, 108, 113, 118, 125, 130, 134, 136, 143, 144, 147, 149, 156, 158, 169, 173, 182, 196, 203, 214, 227, 227, 233, 235, 237, 246, 252, 253, 255, 268, 269, 272, 279, 284, 288, 297, 298, 304, 308, 311, 321, 330, 333, 334, 339, 346, 351, 356, 361, 368, 371, 371, 381, 396, 397, 403, 403, 409, 421, 435, 439, 446, 463, 465, 467, 475, 489, 499, 505, 522, 538, 540, 553, 557, 563, 572, 603, 609, 630, 643, 669, 741, 765, 775], "q = (0, 1/2, 0)": [40, 42, 52, 52, 54, 60, 61, 62, 66, 67, 80, 83, 84, 92, 98, 102, 107, 107, 113, 116, 121, 124, 130, 134, 135, 137, 142, 153, 154, 158, 163, 166, 170, 175, 187, 190, 202, 204, 209, 228, 234, 234, 247, 250, 253, 256, 263, 267, 275, 276, 279, 290, 296, 298, 300, 304, 308, 313, 318, 320, 330, 334, 335, 344, 353, 356, 360, 366, 371, 375, 389, 389, 396, 398, 401, 411, 420, 427, 442, 452, 462, 471, 472, 488, 495, 498, 509, 511, 526, 530, 571, 572, 584, 586, 595, 612, 630, 646, 692, 731, 758, 769], "q = (1/2, 0, 1/2)": [42, 49, 51, 55, 56, 60, 61, 63, 63, 71, 72, 74, 75, 79, 82, 87, 89, 97, 106, 113, 114, 118, 125, 128, 136, 137, 145, 149, 151, 160, 162, 164, 178, 178, 186, 188, 196, 211, 211, 213, 222, 222, 231, 233, 243, 247, 250, 253, 264, 266, 273, 276, 278, 286, 295, 296, 304, 312, 320, 327, 332, 340, 349, 352, 352, 362, 364, 373, 374, 384, 385, 392, 399, 412, 416, 417, 424, 431, 449, 455, 461, 471, 475, 489, 493, 494, 518, 533, 548, 554, 556, 560, 567, 570, 588, 610, 645, 654, 666, 736, 758, 773], "q = (1/2, 1/2, 0)": [46, 50, 51, 61, 61, 65, 66, 70, 70, 74, 74, 76, 81, 82, 84, 90, 92, 97, 112, 117, 121, 123, 131, 134, 137, 138, 140, 146, 147, 155, 160, 160, 172, 175, 179, 190, 195, 203, 212, 222, 228, 234, 237, 242, 245, 250, 252, 257, 259, 266, 272, 280, 293, 299, 306, 307, 314, 319, 322, 326, 332, 342, 345, 350, 356, 364, 367, 368, 371, 376, 378, 382, 393, 399, 405, 412, 421, 434, 438, 462, 469, 478, 484, 491, 509, 518, 529, 536, 547, 547, 556, 562, 581, 581, 584, 609, 644, 647, 694, 721, 758, 767], "q = (1/2, 0, 0)": [46, 46, 49, 50, 57, 59, 59, 62, 64, 68, 72, 73, 78, 80, 85, 94, 99, 100, 103, 107, 114, 118, 124, 127, 135, 136, 139, 151, 155, 158, 163, 165, 176, 179, 182, 183, 187, 207, 218, 219, 223, 229, 229, 240, 244, 249, 250, 258, 263, 271, 272, 276, 281, 287, 300, 303, 308, 309, 319, 332, 333, 335, 342, 354, 354, 357, 362, 367, 371, 382, 386, 391, 401, 406, 413, 420, 431, 435, 438, 447, 472, 472, 477, 479, 490, 497, 524, 533, 541, 544, 553, 561, 566, 571, 590, 618, 645, 656, 666, 737, 754, 772], "q = (0, 1/2, 1/2)": [47, 48, 50, 51, 58, 59, 62, 64, 66, 68, 72, 76, 88, 93, 97, 100, 103, 103, 110, 112, 114, 116, 128, 136, 137, 141, 148, 149, 155, 158, 165, 166, 172, 172, 191, 194, 202, 203, 212, 229, 233, 243, 245, 249, 251, 252, 256, 267, 267, 270, 271, 283, 289, 296, 299, 304, 309, 316, 320, 327, 328, 334, 336, 343, 359, 360, 366, 369, 371, 384, 387, 390, 394, 394, 404, 406, 418, 432, 440, 449, 464, 470, 471, 476, 497, 500, 513, 519, 537, 548, 565, 575, 578, 591, 596, 604, 632, 646, 690, 726, 761, 772], "q = (1/2, 1/2, 1/2)": [49, 52, 54, 62, 65, 67, 70, 71, 72, 74, 74, 75, 79, 79, 84, 90, 92, 94, 104, 107, 118, 119, 130, 132, 135, 136, 146, 148, 151, 154, 157, 166, 173, 173, 179, 198, 203, 208, 212, 219, 226, 226, 233, 236, 244, 247, 254, 255, 260, 270, 270, 272, 277, 299, 302, 306, 310, 322, 325, 327, 340, 342, 349, 354, 356, 356, 367, 369, 374, 378, 379, 383, 401, 406, 413, 420, 421, 428, 434, 461, 469, 482, 483, 498, 508, 518, 531, 540, 546, 550, 555, 564, 570, 582, 591, 605, 643, 646, 693, 719, 760, 769]}, "dispersion_cm-1": {"(ζ, 0, 0)": {"ζ = 0": [0, 0, 0, 42, 46, 55, 56, 59, 63, 63, 72, 73, 77, 82, 86, 94, 102, 102, "…", 647, 669, 742, 755, 774], "ζ = 1/4*": [24, 34, 44, 49, 53, 57, 61, 62, 65, 70, 71, 76, 80, 84, 89, "…", 652, 668, 739, 754, 773], "ζ = 1/2": [46, 46, 49, 50, 57, 59, 59, 62, 64, 68, 72, 73, 78, 80, 85, 94, "…", 656, 666, 737, 754, 772]}, "(0, ζ, 0)": {"ζ = 0": [0, 0, 0, 42, 46, 55, 56, 59, 62, 63, 72, 73, 77, 82, 94, 95, 102, "…", 647, 669, 746, 755, 774], "ζ = 1/4*": [21, 31, 44, 53, 55, 58, 60, 60, 63, 64, 70, 71, 82, 85, 93, "…", 662, 668, 741, 756, 773], "ζ = 1/2": [40, 42, 52, 53, 54, 60, 61, 62, 66, 67, 80, 83, 85, 92, 99, "…", 646, 692, 731, 758, 769]}, "(0, 0, ζ)": {"ζ = 0": [0, 0, 0, 42, 46, 55, 56, 59, 63, 63, 72, 73, 77, 82, 86, 94, 102, "…", 647, 669, 742, 770, 774], "ζ = 1/4*": [14, 15, 36, 44, 49, 56, 57, 59, 61, 65, 71, 73, 75, 82, 85, "…", 646, 669, 742, 767, 774], "ζ = 1/2": [20, 22, 42, 47, 54, 56, 56, 61, 64, 69, 72, 72, 79, 81, 84, "…", 643, 669, 741, 765, 775]}}, "density_of_states": {"bin_width_cm-1": 40, "percent_of_modes": [1, 12, 9, 9, 6, 6, 8, 7, 7, 7, 6, 4, 4, 4, 4, 2, 2, 0, 2, 1]}, "mean_frequency_cm-1": 301, "mean_frequency_by_element_cm-1": {"Bi": 100, "Ru": 254, "O": 382}, "debye_temperature_of_the_mean_frequency_K": 577, "widest_gap_cm-1": 25, "branch_groups": [{"branches": 99, "range_cm-1": [0, 694], "kinetic_energy_percent": {"O": 64, "Bi": 24, "Ru": 12}}, {"branches": 1, "range_cm-1": [719, 746], "kinetic_energy_percent": {"O": 98}}, {"branches": 2, "range_cm-1": [752, 775], "kinetic_energy_percent": {"O": 98}}], "zero_point_energy_meV_per_atom": 55.9, "vibrational_free_energy_meV_per_atom": {"50 K": 55, "100 K": 53, "200 K": 40, "298 K": 19, "600 K": -84, "1000 K": -276}, "vibrational_entropy_J_per_K_mol_atoms": {"50 K": 2.7, "100 K": 7.5, "200 K": 16.8, "298 K": 24.3, "600 K": 39.8, "1000 K": 52.1}, "isochoric_heat_capacity_J_per_K_mol_atoms": {"50 K": 4.6, "100 K": 9.9, "200 K": 16.9, "298 K": 20.3, "600 K": 23.6, "1000 K": 24.4}, "isochoric_specific_heat_at_298_K_J_per_g_K": 0.285, "mean_on_site_force_constant_N_per_m": {"Bi": 173, "Ru": 481, "O": 163}, "rms_displacement_along_one_axis_at_298_K_Å": {"Bi": 0.084, "Ru": 0.061, "O": 0.093}, "rms_displacement_along_one_axis_at_0_K_Å": {"Bi": 0.032, "Ru": 0.03, "O": 0.06}, "rms_displacement_by_axis_at_298_K_Å": {"Bi": {"a": 0.085, "b": 0.083, "c": 0.084}, "Ru": {"a": 0.061, "b": 0.057, "c": 0.065}, "O": {"a": 0.091, "b": 0.087, "c": 0.099}}}, "ground_state": {"method": "r²SCAN", "program": "dft", "energy_above_hull_meV_per_atom": 2, "magnetic_order": "antiferromagnetic"}, "notes_on_the_results": {"notes": ["The optical frequencies at Γ are without the shift of the longitudinal modes, which takes none above the highest.", "The zone's boundary is listed only where a wave doubles the cell. The softest mode there has 79% of its kinetic energy on Bi, 11% on O and 10% on Ru. Bi moves furthest.", "The forces are those of its calculated antiferromagnetic order at 0 K.", "The remaining notes are on the crystal's structure and ground state.", "The ground state's band edges weren't searched for again with spin–orbit coupling, so its gap with that may be too wide.", "Without a U, the gap in r²SCAN of a compound with moments on an open d shell can be several times too narrow."]}, "run_times": {"this_property": ["r²SCAN single point, 414 runs (spin-polarised): from 4.3 min (68 atoms, 72 k-points) to 50 min (136 atoms, 36 k-points) on 16 vCPUs, summing to 133 h.", "r²SCAN single point, 46 runs (136 atoms, 36 k-points, spin-polarised): 7.5 to 32 min each on 32 vCPUs, summing to 15 h.", "PBEsol+U single point, 8 runs (68 atoms, spin-polarised): from 18 s (12 k-points) to 90 s (64 k-points) on 16 vCPUs, summing to 5.0 min.", "PBEsol+U search for the lowest filling of the orbitals (68 atoms, 4 k-points, spin-polarised, light settings): 62 s on 16 vCPUs (AMD EPYC).", "PBEsol+U relaxation (68 atoms, 24 k-points, spin-polarised, 7 steps): 2.0 min on 16 vCPUs (Intel Xeon).", "PBEsol+U single point with band energies, 3 runs (68 atoms, 48 k-points, spin-polarised): from 2.9 min (bands at 15 k-points) to 3.0 min (bands at 116 k-points) on 16 vCPUs, summing to 8.7 min.", "PBEsol+U DFPT permittivity and Born charges with their ground state (68 atoms, 48 k-points, further k-points of its own for the field's response, spin-polarised): 48 min on 16 vCPUs (Intel Xeon).", "phonopy, phonon spectrum and thermal properties from given force constants (34 atoms): 22 s on 4 vCPUs (AMD EPYC).", "phonopy, phonon density of states from given force constants (34 atoms): 8 s on 4 vCPUs (AMD EPYC).", "phonopy, phonon dispersion from given force constants (34 atoms): 3 s on 4 vCPUs (AMD EPYC).", "Together these used 2617 vCPU-hours."]}}